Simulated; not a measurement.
{"material": "Fd-3m Lu₂Ti₂O₇(110) on Fm-3m AgCl(110)", "family": "junctions of semiconductors and insulators", "design": {"substrate": "AgCl", "film": "Lu2Ti2O7", "fit": 1}, "method": "One abrupt interface between two stoichiometric slabs in vacuum, at 0 K, with the film strained to the substrate. Indices are on the axes of each space group's standard setting. Each crystal was relaxed beforehand in r²SCAN+rVV10 in VASP. The learned potential PET-MAD ranked its faces and endings, and with D3 chose the arrangement, and but for magnetic metals and some other magnets set the film's thinning and inner displacements and each slab's far face, which DFT holds as they are. r²SCAN+rVV10 in our DFT code (PAW, 480 eV, dipole correction) relaxed up to 6 Å on each side of the interface, and the same atoms of each slab alone, for up to three pairs of endings. The values are those of the pair with the highest work of separation less the cost of its two cuts, which is the potential's less what the bare slabs gain in DFT. Band edges are those of the unstrained bulk crystals in HSE06, plus any spin–orbit shift from r²SCAN in VASP, lined up by the atoms' potentials in each slab's middle, and followed to the interface along any field there.", "check_against_measurements": {"summary": "The valence offsets were compared with published measurements on 103 pairs, whatever face was measured, and the conduction offsets on 40, many of them derived from measured gaps. They were 0.91 and 0.93 eV off (root mean square). Half of the valence offsets were within 0.38 eV, but 19 missed by over 1 eV, and the worst by 3.9 eV. Sorted afterwards, those with a face that is said to be made neutral by a partly filled plane, or with a warning of a field, did no better than predicting no change, and those with a gap of over 6 eV were about 1.2 eV off. The work and the dipole are unchecked. About a fifth of the library was added after this comparison: most of its magnets, ordered alloys and semimetals, every crystal of over 24 atoms, and those with Pr, Nd or a noble gas.", "properties": {"valence offset": {"bar": "missed, with a mean error in a change of 0.92 eV, against a bar of 0.35 and 1.76 for predicting no change", "least_change_taken_as_resolved": "0.95 eV"}, "conduction offset": {"bar": "missed, with a mean error in a change of 0.70 eV, against a bar of 0.35 and 1.42 for predicting no change", "least_change_taken_as_resolved": "0.95 eV"}}}, "known_limit": "Where our DFT code holds a lanthanide's 4f shell in the core, it uses pslibrary's PAW files with an added f projector. That projector was set by agreement with VASP, so a repeat in VASP isn't wholly independent. Our DFT code often warns that a k-mesh, which is shifted off Γ, lacks the crystal's symmetry. For 107 bulk crystals with that warning, the HSE06 gaps were within 0.1 eV of VASP's. Its effect on the slabs is untested.", "warnings": ["The 4f electrons of Lu are held in the core, as for a trivalent atom, by pslibrary's PAW files with an added f projector that was set by agreement with VASP.", "Nothing tests how far the two crystals would react in time, or whether this interface could be grown. Other faces, endings or oxygen contents can give very different values."], "caution": "Some of these results are doubtful; see the notes after them.", "substrate": {"formula": "AgCl", "space_group": "Fm-3m", "lattice_lengths_A": [5.502, 5.502, 5.502], "face": "(110)", "cells_in_the_ending": 1, "outer_planes_before_relaxing": "AgCl, AgCl at 1.9 Å", "on_the_relaxed_bare_face": "each element's outermost atom lies at a depth of 0.0 Å for Cl and 0.8 Å for Ag", "hse06_gap_eV": 2.36, "r2scan_rvv10_gap_without_spin_orbit_coupling_eV": 1.42, "spin_orbit_coupling_included": true, "bare_ionisation_energy_eV": 7.03, "bare_electron_affinity_eV": 4.67}, "film": {"formula": "Lu2Ti2O7", "space_group": "Fd-3m", "lattice_lengths_A": [9.937, 9.937, 9.937], "face": "(110)", "cells_in_the_ending": 1, "outer_planes_before_relaxing": "LuTiO₂, O₂ at 0.6 Å, Lu₂Ti₂O₆ at 2.0 Å (the cut goes through a plane of Lu₂Ti₂O₄, and leaves it partly filled, with LuTiO₂)", "on_the_relaxed_bare_face": "each element's outermost atom lies at a depth of 0.0 Å for O, 0.2 Å for Lu and 0.3 Å for Ti", "note": "The lattice lengths are the unstrained crystal's, and the bare levels the strained film's.", "hse06_gap_eV": 4.27, "r2scan_rvv10_gap_without_spin_orbit_coupling_eV": 3.05, "spin_orbit_coupling_included": true, "bare_ionisation_energy_eV": 6.83, "bare_electron_affinity_eV": 2.56}, "fit": "1 cell of Lu₂Ti₂O₇(110) on 3 of AgCl(110), with [1-10] along [1-1-2], in 64.2 Å² and 204 atoms; the film is strained by −4.1% and −4.1% in the plane and +3.6% along its normal", "values": {"valence_offset_eV": -1.6, "conduction_offset_eV": 0.31, "work_of_separation_J_per_m2": 0.78, "shortest_distance_across_A": 2.27, "interface_dipole_eV": -1.8, "alignment": "straddling (type I), with the lower conduction edge in AgCl and the higher valence edge in AgCl"}, "standard_errors": {}, "definitions": {"valence_offset_eV": "The film's valence edge less the substrate's.", "conduction_offset_eV": "The film's conduction edge less the substrate's.", "work_of_separation_J_per_m2": "The energy to part the interface into two relaxed slabs, with the film still strained.", "shortest_distance_across_A": "The shortest distance between an atom of the substrate and one of the film.", "interface_dipole_eV": "How far joining raises the film's levels against the substrate's, from where a common vacuum level puts them."}, "search": ["the learned potential PET-MAD, with D3's dispersion, relaxed 32 placings, and has a work of separation of 0.82 J/m² for this one", "AgCl ends, before relaxing and in one cell of its face, in AgCl, AgCl at 1.9 Å", "Lu₂Ti₂O₇ ends, before relaxing and in one cell of its face, in LuTiO₂, O₂ at 0.6 Å, Lu₂Ti₂O₆ at 2.0 Å (the cut goes through a plane of Lu₂Ti₂O₄, and leaves it partly filled, with LuTiO₂)"], "other_endings": [], "bonding": "shortest distance across 2.27 Å (O–Ag, the film's atom first); contacts within 1.17 times their covalent radii and 0.7 Å of both atoms' shortest: O–Ag 4.7 per nm² at 2.27–2.35 Å, Lu–Cl 3.1 per nm² at 2.52–2.82 Å, Ti–Cl 1.6 per nm² at 2.67 Å", "structure": {"cell_A": [[3.891, 5.502, 0.0], [-7.781, 5.502, 0.0], [0.0, 0.0, 60.48]], "symbols": "Ag Cl Ag Cl Ag Cl Ag Cl Ag Cl Ag Cl Ag Cl Ag Cl Ag Cl Ag Cl Ag Cl Ag Cl Ag Cl Ag Cl Ag Cl Ag Cl Ag Cl Ag Cl Ag Cl Ag Cl Ag Cl Ag Cl Ag Cl Ag Cl Ag Cl Ag Cl Ag Cl Ag Cl Ag Cl Ag Cl Ag Cl Ag Cl Ag Cl Ag Cl Ag Cl Ag Cl O O Lu Ti O O Lu Lu Ti Ti O O O O O O O O O O Lu Lu Ti Ti O O O O Lu Lu Ti Ti O O O O O O O O O O Lu Lu Ti Ti O O O O Lu Lu Ti Ti O O O O O O O O O O Lu Lu Ti Ti O O O O Lu Lu Ti Ti O O O O O O O O O O Lu Lu Ti Ti O O O O Lu Lu Ti Ti O O O O O O O O O O Lu Lu Ti Ti O O O O Lu Lu Ti Ti O O O O O O O O Lu Ti O O", "substrate_atoms": 72, "positions_from_the_learned_potential_A": [[-1.95, 8.27, 7.93], [-1.94, 5.52, 7.61], [-3.88, 5.52, 9.5], [-3.89, 8.27, 9.73], [-1.95, 8.25, 11.67], [-1.94, 5.51, 11.58], [-3.89, 5.5, 13.57], [-3.89, 8.25, 13.57], [-1.95, 8.25, 15.52], [-1.95, 5.5, 15.52], [-3.89, 5.5, 17.46], [-3.89, 8.25, 17.46], [-1.95, 8.25, 19.41], [-1.95, 5.5, 19.41], [-3.89, 5.5, 21.35], [-3.89, 8.25, 21.35], [-1.95, 8.25, 23.3], [-1.95, 5.5, 23.3], [-3.71, 5.4, 25.67], [-3.79, 8.05, 25.38], [-2.77, 8.59, 28.13], [-2.29, 5.86, 28.14], [-5.18, 6.99, 29.28], [-4.82, 9.67, 29.89], [1.94, 2.77, 7.93], [-5.83, 5.52, 7.61], [0.01, 0.02, 9.5], [-0.0, 2.77, 9.73], [1.94, 2.75, 11.67], [-5.83, 5.51, 11.58], [0.0, 0.0, 13.57], [-0.0, 2.75, 13.57], [1.95, 2.75, 15.52], [-5.84, 5.5, 15.52], [0.0, 0.0, 17.46], [-0.0, 2.75, 17.46], [1.95, 2.75, 19.41], [-5.84, 5.5, 19.41], [0.0, 0.0, 21.35], [-0.0, 2.75, 21.35], [1.95, 2.75, 23.3], [-5.84, 5.5, 23.3], [3.86, 5.47, 25.25], [0.02, 2.77, 25.17], [2.07, 2.99, 27.05], [-5.98, 5.49, 27.22], [0.05, 1.12, 30.59], [-0.0, 2.74, 28.79], [-1.95, 2.77, 7.93], [1.95, 5.52, 7.61], [0.01, 5.52, 9.5], [-3.89, 2.77, 9.73], [-1.95, 2.75, 11.67], [1.95, 5.51, 11.58], [-0.0, 5.5, 13.57], [-3.89, 2.75, 13.57], [-1.95, 2.75, 15.52], [1.95, 5.5, 15.52], [-0.0, 5.5, 17.46], [-3.89, 2.75, 17.46], [-1.95, 2.75, 19.41], [1.95, 5.5, 19.41], [-0.0, 5.5, 21.35], [-3.89, 2.75, 21.35], [-1.95, 2.75, 23.3], [1.95, 5.5, 23.3], [-0.42, 5.67, 25.41], [-3.91, 2.87, 25.06], [-1.8, 3.52, 26.86], [1.69, 5.6, 26.87], [0.5, 5.44, 29.23], [-3.79, 2.73, 28.34], [1.61, 5.49, 52.87], [-0.51, 2.49, 52.87], [1.58, 3.26, 52.66], [-0.55, 0.64, 52.54], [-6.28, 6.47, 52.38], [-4.07, 9.6, 52.38], [-1.24, 3.2, 50.78], [0.7, 5.94, 50.77], [-5.19, 5.92, 50.97], [-3.19, 8.75, 50.97], [0.91, 3.73, 50.8], [-3.18, 2.49, 50.81], [-5.43, 4.09, 51.11], [-3.8, 7.06, 51.38], [-0.92, 0.9, 50.81], [-1.45, 5.4, 50.94], [-6.22, 6.57, 49.57], [-4.08, 5.4, 49.28], [-2.33, 7.87, 49.28], [-4.15, 9.5, 49.57], [-4.15, 3.19, 49.11], [1.58, 3.26, 48.84], [-0.2, 0.38, 48.97], [-2.26, 5.97, 49.37], [1.89, 5.5, 48.66], [-0.45, 6.32, 48.72], [-1.99, 4.15, 48.72], [-0.44, 2.21, 48.65], [-3.09, 8.56, 47.16], [-4.98, 5.89, 47.15], [0.64, 5.96, 47.22], [-1.29, 3.23, 47.22], [-5.03, 3.8, 47.18], [-5.14, 8.0, 47.19], [0.41, 4.08, 47.18], [-2.88, 2.28, 47.23], [-2.81, 6.36, 47.19], [-7.31, 5.41, 47.3], [-0.38, 6.38, 45.67], [1.83, 5.47, 45.67], [-0.41, 2.28, 45.67], [-2.04, 4.06, 45.67], [1.7, 3.17, 45.38], [-4.14, 3.17, 45.38], [-2.19, 5.92, 45.37], [-0.25, 0.42, 45.38], [-4.01, 5.47, 45.09], [-6.22, 6.38, 45.09], [-3.98, 9.56, 45.08], [-2.36, 7.79, 45.09], [-1.22, 3.17, 43.56], [0.73, 5.92, 43.56], [-5.11, 5.92, 43.56], [-3.17, 8.67, 43.56], [0.77, 3.82, 43.56], [-3.22, 2.52, 43.56], [-5.43, 4.09, 43.56], [-4.8, 7.76, 43.56], [-0.87, 0.85, 43.56], [-1.57, 5.49, 43.56], [-6.22, 6.38, 42.03], [-4.01, 5.47, 42.03], [-2.36, 7.79, 42.03], [-3.98, 9.56, 42.03], [-4.14, 3.17, 41.74], [1.69, 3.17, 41.74], [-0.25, 0.42, 41.73], [-2.19, 5.92, 41.74], [1.83, 5.47, 41.45], [-0.38, 6.38, 41.45], [-2.04, 4.06, 41.44], [-0.41, 2.29, 41.45], [-3.17, 8.67, 39.92], [-5.11, 5.92, 39.92], [0.72, 5.92, 39.92], [-1.22, 3.17, 39.92], [-5.06, 3.82, 39.92], [-5.16, 8.02, 39.92], [0.41, 4.09, 39.92], [-2.86, 2.26, 39.92], [-2.82, 6.35, 39.92], [-7.41, 5.49, 39.92], [-0.38, 6.38, 38.39], [1.83, 5.47, 38.39], [-0.41, 2.28, 38.39], [-2.04, 4.06, 38.39], [1.7, 3.17, 38.1], [-4.14, 3.17, 38.1], [-2.19, 5.92, 38.09], [-0.25, 0.42, 38.1], [-4.01, 5.47, 37.81], [-6.22, 6.38, 37.81], [-3.98, 9.56, 37.8], [-2.36, 7.79, 37.81], [-1.17, 3.07, 36.3], [0.82, 5.89, 36.35], [-5.15, 5.98, 36.29], [-3.23, 8.75, 36.26], [0.8, 3.8, 36.28], [-3.21, 2.5, 36.27], [-5.44, 4.11, 36.3], [-4.84, 7.81, 36.24], [-0.86, 0.82, 36.26], [-1.46, 5.34, 36.16], [-6.27, 6.33, 34.79], [-3.97, 5.49, 34.78], [-2.34, 7.59, 35.06], [-3.87, 9.58, 34.65], [-4.35, 3.23, 34.61], [1.72, 3.17, 34.38], [-0.27, 0.44, 34.23], [-2.17, 5.89, 34.48], [1.79, 5.41, 34.16], [-0.4, 6.56, 33.89], [-2.27, 3.95, 33.92], [-0.4, 2.35, 34.17], [-3.35, 8.86, 32.22], [-5.06, 5.9, 32.79], [0.66, 5.88, 32.57], [-1.25, 3.25, 32.58], [-5.09, 3.69, 32.67], [-5.16, 7.96, 32.65], [0.4, 4.07, 32.39], [-1.99, 1.65, 31.98], [-2.83, 6.5, 32.63], [-7.3, 5.56, 32.49], [-0.46, 6.38, 31.12], [-2.12, 4.17, 31.18], [-4.11, 3.16, 30.81], [-2.46, 6.09, 30.88], [-4.29, 5.48, 30.69], [-2.4, 7.95, 30.47]], "relaxed_positions_A": [[-1.95, 8.27, 7.93], [-1.94, 5.52, 7.61], [-3.88, 5.52, 9.5], [-3.89, 8.27, 9.73], [-1.95, 8.25, 11.67], [-1.94, 5.51, 11.58], [-3.89, 5.5, 13.57], [-3.89, 8.25, 13.57], [-1.95, 8.25, 15.52], [-1.95, 5.5, 15.52], [-3.89, 5.5, 17.46], [-3.89, 8.25, 17.46], [-1.95, 8.25, 19.41], [-1.95, 5.5, 19.41], [-3.89, 5.5, 21.35], [-3.89, 8.25, 21.35], [-1.95, 8.25, 23.3], [-1.95, 5.5, 23.3], [-3.86, 5.41, 25.52], [-3.72, 8.04, 25.46], [-2.85, 8.56, 28.08], [-2.28, 5.85, 28.2], [-5.19, 7.03, 29.27], [-4.8, 9.63, 29.95], [1.94, 2.77, 7.93], [-5.83, 5.52, 7.61], [0.01, 0.02, 9.5], [-0.0, 2.77, 9.73], [1.94, 2.75, 11.67], [-5.83, 5.51, 11.58], [0.0, 0.0, 13.57], [0.0, 2.75, 13.57], [1.95, 2.75, 15.52], [-5.84, 5.5, 15.52], [0.0, 0.0, 17.46], [0.0, 2.75, 17.46], [1.95, 2.75, 19.41], [-5.84, 5.5, 19.41], [0.0, 0.0, 21.35], [0.0, 2.75, 21.35], [1.95, 2.75, 23.3], [-5.84, 5.5, 23.3], [3.89, 5.46, 25.24], [-0.03, 2.76, 25.18], [2.0, 2.93, 26.95], [-5.98, 5.48, 27.26], [0.02, 1.06, 30.49], [-0.01, 2.81, 28.82], [-1.95, 2.77, 7.93], [1.95, 5.52, 7.61], [0.01, 5.52, 9.5], [-3.89, 2.77, 9.73], [-1.95, 2.75, 11.67], [1.95, 5.51, 11.58], [0.0, 5.5, 13.57], [-3.89, 2.75, 13.57], [-1.95, 2.75, 15.52], [1.95, 5.5, 15.52], [0.0, 5.5, 17.46], [-3.89, 2.75, 17.46], [-1.95, 2.75, 19.41], [1.95, 5.5, 19.41], [0.0, 5.5, 21.35], [-3.89, 2.75, 21.35], [-1.95, 2.75, 23.3], [1.95, 5.5, 23.3], [-0.23, 5.66, 25.26], [-3.89, 2.87, 25.07], [-1.81, 3.66, 26.85], [1.76, 5.55, 26.9], [0.52, 5.48, 29.19], [-3.8, 2.72, 28.33], [1.6, 5.49, 52.81], [-0.52, 2.49, 52.81], [1.58, 3.26, 52.59], [-0.55, 0.64, 52.47], [-6.28, 6.47, 52.32], [-4.07, 9.59, 52.32], [-1.25, 3.2, 50.71], [0.69, 5.93, 50.71], [-5.2, 5.92, 50.9], [-3.19, 8.75, 50.9], [0.9, 3.73, 50.73], [-3.18, 2.49, 50.75], [-5.43, 4.08, 51.04], [-3.8, 7.06, 51.31], [-0.92, 0.9, 50.75], [-1.45, 5.39, 50.88], [-6.22, 6.57, 49.51], [-4.08, 5.4, 49.22], [-2.33, 7.87, 49.22], [-4.15, 9.5, 49.51], [-4.16, 3.18, 49.04], [1.57, 3.25, 48.78], [-0.2, 0.38, 48.91], [-2.26, 5.97, 49.31], [1.88, 5.5, 48.59], [-0.45, 6.32, 48.65], [-1.99, 4.14, 48.65], [-0.44, 2.21, 48.59], [-3.09, 8.55, 47.09], [-4.98, 5.89, 47.08], [0.64, 5.96, 47.15], [-1.29, 3.23, 47.16], [-5.03, 3.8, 47.11], [-5.14, 8.0, 47.12], [0.41, 4.08, 47.11], [-2.88, 2.28, 47.16], [-2.81, 6.36, 47.13], [-7.31, 5.41, 47.23], [-0.38, 6.38, 45.6], [1.83, 5.46, 45.6], [-0.41, 2.28, 45.6], [-2.04, 4.06, 45.6], [1.69, 3.17, 45.31], [-4.14, 3.17, 45.31], [-2.2, 5.92, 45.31], [-0.25, 0.42, 45.31], [-4.01, 5.46, 45.02], [-6.22, 6.38, 45.02], [-3.98, 9.56, 45.02], [-2.36, 7.79, 45.02], [-1.22, 3.17, 43.49], [0.72, 5.92, 43.49], [-5.12, 5.92, 43.49], [-3.17, 8.67, 43.49], [0.77, 3.82, 43.49], [-3.22, 2.52, 43.49], [-5.43, 4.08, 43.49], [-4.81, 7.76, 43.49], [-0.87, 0.84, 43.49], [-1.57, 5.49, 43.49], [-6.22, 6.38, 41.96], [-4.01, 5.46, 41.96], [-2.36, 7.78, 41.96], [-3.98, 9.56, 41.96], [-4.14, 3.17, 41.67], [1.69, 3.17, 41.67], [-0.25, 0.42, 41.67], [-2.2, 5.92, 41.67], [1.83, 5.46, 41.38], [-0.38, 6.38, 41.38], [-2.04, 4.06, 41.38], [-0.41, 2.28, 41.38], [-3.17, 8.67, 39.85], [-5.11, 5.92, 39.85], [0.72, 5.92, 39.85], [-1.23, 3.17, 39.85], [-5.07, 3.82, 39.85], [-5.16, 8.02, 39.85], [0.4, 4.08, 39.85], [-2.86, 2.26, 39.85], [-2.82, 6.35, 39.85], [-7.41, 5.49, 39.85], [-0.38, 6.38, 38.32], [1.83, 5.46, 38.32], [-0.41, 2.28, 38.32], [-2.04, 4.06, 38.32], [1.69, 3.17, 38.03], [-4.14, 3.17, 38.03], [-2.2, 5.92, 38.03], [-0.25, 0.42, 38.03], [-4.01, 5.46, 37.74], [-6.22, 6.38, 37.74], [-3.98, 9.56, 37.74], [-2.36, 7.79, 37.74], [-1.17, 3.07, 36.23], [0.82, 5.88, 36.29], [-5.15, 5.97, 36.23], [-3.23, 8.75, 36.19], [0.79, 3.8, 36.25], [-3.21, 2.49, 36.23], [-5.43, 4.1, 36.24], [-4.86, 7.82, 36.19], [-0.87, 0.83, 36.21], [-1.45, 5.34, 36.11], [-6.28, 6.33, 34.74], [-3.97, 5.47, 34.73], [-2.33, 7.59, 35.01], [-3.87, 9.58, 34.6], [-4.34, 3.22, 34.57], [1.73, 3.15, 34.37], [-0.28, 0.46, 34.16], [-2.15, 5.89, 34.43], [1.78, 5.37, 34.15], [-0.37, 6.57, 33.88], [-2.26, 3.93, 33.9], [-0.37, 2.37, 34.16], [-3.34, 8.84, 32.23], [-5.05, 5.9, 32.78], [0.67, 5.88, 32.54], [-1.25, 3.24, 32.54], [-5.09, 3.7, 32.66], [-5.14, 7.95, 32.66], [0.38, 4.08, 32.35], [-1.9, 1.58, 32.0], [-2.83, 6.49, 32.61], [-7.27, 5.54, 32.46], [-0.45, 6.42, 31.12], [-2.17, 4.14, 31.18], [-4.18, 3.2, 30.77], [-2.47, 6.09, 30.86], [-4.31, 5.5, 30.69], [-2.4, 7.96, 30.47]], "largest_force_eV_per_A": 0.015}, "notes_on_the_results": {"warnings": ["In the slab of Lu₂Ti₂O₇, the elements' potentials have shifted from the bulk's by amounts that differ by 0.44 eV, and their mean places its edges.", "Lu₂Ti₂O₇'s bare levels, and so the dipole, are those of its partly filled plane, and may be far from a real surface's. So may the line-up, where the crystals hardly bond.", "The joined cell has rearranged, moving an atom of Ag in AgCl by 2.0 Å and an atom of O in Lu₂Ti₂O₇ by 1.3 Å, and another search could end elsewhere.", "The crystals have begun to react or mix, and the values include that. These atoms have lost at least half of their shortest bonds to their own crystal, and are bonded to the other: 1 Ag of AgCl (from Cl to O).", "Alone, the slab of AgCl has rearranged, moving an atom of Ag by 2.4 Å. Its bare levels are that slab's, and the work is measured against it.", "Alone, the slab of Lu₂Ti₂O₇ has rearranged, moving an atom of O by 1.4 Å, much as in the joined cell. Its bare levels are that slab's, and the work is measured against it."]}, "run_times": ["structure search with the learned potential PET-MAD and D3 (204 atoms): 671 s on 16 vCPUs (AMD EPYC).", "r²SCAN+rVV10 potentials and edges of a bulk crystal in our DFT code (2 atoms): 7 s on 16 vCPUs (Intel Xeon).", "HSE06 band edges of a bulk crystal in our DFT code (2 atoms): 9 s on 16 vCPUs (Intel Xeon).", "r²SCAN+rVV10 potentials and edges of a bulk crystal in our DFT code (22 atoms): 30 s on 16 vCPUs (AMD EPYC).", "HSE06 band edges of a bulk crystal in our DFT code (22 atoms): 35 s on 60 vCPUs (AMD EPYC).", "r²SCAN+rVV10 relaxation of a slab in our DFT code, 4 runs (132 to 204 atoms): 903 to 14,251 s each on 16 vCPUs (AMD EPYC, Intel Xeon).", "r²SCAN+rVV10 single point of a slab in our DFT code, 2 runs (132 to 204 atoms): 404 to 4,899 s each on 16 vCPUs (AMD EPYC, Intel Xeon).", "r²SCAN+rVV10 relaxation of a slab in our DFT code (72 atoms): 76 s on 16 vCPUs (AMD EPYC).", "r²SCAN+rVV10 single point of a slab in our DFT code (72 atoms): 53 s on 16 vCPUs (AMD EPYC)."]}